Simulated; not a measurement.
{"material": "R-3 CaSnO₃(10-14) on F-43m BP(110)", "family": "junctions of semiconductors and insulators", "design": {"substrate": "BP", "film": "CaSnO3 R-3", "fit": 1}, "method": "One abrupt interface between two stoichiometric slabs in vacuum, at 0 K, with the film strained to the substrate. Indices are on the axes of each space group's standard setting. Each crystal was relaxed beforehand in r²SCAN+rVV10 in VASP. The learned potential PET-MAD ranked its faces and endings, and with D3 chose the arrangement, and but for magnetic metals and some other magnets set the film's thinning and inner displacements and each slab's far face, which DFT holds as they are. r²SCAN+rVV10 in our DFT code (PAW, 480 eV, dipole correction) relaxed up to 6 Å on each side of the interface, and the same atoms of each slab alone, for up to three pairs of endings. The values are those of the pair with the highest work of separation less the cost of its two cuts, which is the potential's less what the bare slabs gain in DFT. Band edges are those of the unstrained bulk crystals in HSE06, plus any spin–orbit shift from r²SCAN in VASP, lined up by the atoms' potentials in each slab's middle, and followed to the interface along any field there.", "check_against_measurements": {"summary": "The valence offsets were compared with published measurements on 103 pairs, whatever face was measured, and the conduction offsets on 40, many of them derived from measured gaps. They were 0.91 and 0.93 eV off (root mean square). Half of the valence offsets were within 0.38 eV, but 19 missed by over 1 eV, and the worst by 3.9 eV. Sorted afterwards, those with a face that is said to be made neutral by a partly filled plane, or with a warning of a field, did no better than predicting no change, and those with a gap of over 6 eV were about 1.2 eV off. The work and the dipole are unchecked. About a fifth of the library was added after this comparison: most of its magnets, ordered alloys and semimetals, every crystal of over 24 atoms, and those with Pr, Nd or a noble gas.", "properties": {"valence offset": {"bar": "missed, with a mean error in a change of 0.92 eV, against a bar of 0.35 and 1.76 for predicting no change", "least_change_taken_as_resolved": "0.95 eV"}, "conduction offset": {"bar": "missed, with a mean error in a change of 0.70 eV, against a bar of 0.35 and 1.42 for predicting no change", "least_change_taken_as_resolved": "0.95 eV"}}}, "known_limit": "Our DFT code often warns that a k-mesh, which is shifted off Γ, lacks the crystal's symmetry. For 107 bulk crystals with that warning, the HSE06 gaps were within 0.1 eV of VASP's. Its effect on the slabs is untested.", "warnings": ["Nothing tests how far the two crystals would react in time, or whether this interface could be grown. Other faces, endings or oxygen contents can give very different values."], "substrate": {"formula": "BP", "space_group": "F-43m", "lattice_lengths_A": [4.527, 4.527, 4.527], "face": "(110)", "cells_in_the_ending": 1, "outer_planes_before_relaxing": "BP, BP at 1.6 Å", "on_the_relaxed_bare_face": "each element's outermost atom lies at a depth of 0.0 Å for P and 0.5 Å for B", "hse06_gap_eV": 1.95, "r2scan_rvv10_gap_without_spin_orbit_coupling_eV": 1.38, "spin_orbit_coupling_included": false, "bare_ionisation_energy_eV": 6.09, "bare_electron_affinity_eV": 4.14}, "film": {"formula": "CaSnO3", "space_group": "R-3", "lattice_lengths_A": [5.504, 5.504, 15.254], "face": "(10-14)", "cells_in_the_ending": 1, "outer_planes_before_relaxing": "O, SnO₂ at 0.8 Å, Ca at 1.1 Å, CaSn at 1.5 Å", "on_the_relaxed_bare_face": "each element's outermost atom lies at a depth of 0.0 Å for O, 1.0 Å for Sn and 1.1 Å for Ca", "note": "The lattice lengths are the unstrained crystal's, and the bare levels the strained film's.", "hse06_gap_eV": 4.8, "r2scan_rvv10_gap_without_spin_orbit_coupling_eV": 3.74, "spin_orbit_coupling_included": true, "bare_ionisation_energy_eV": 8.0, "bare_electron_affinity_eV": 3.19}, "fit": "1 cell of CaSnO₃(10-14) on 3 of BP(110), with [1-210] along [1-1-2], in 43.5 Å² and 154 atoms; the film is strained by +0.7% and −3.7% in the plane and +1.4% along its normal", "values": {"valence_offset_eV": -3.28, "conduction_offset_eV": -0.43, "work_of_separation_J_per_m2": 1.8, "shortest_distance_across_A": 1.47, "interface_dipole_eV": -1.37, "alignment": "staggered (type II), with the lower conduction edge in CaSnO₃ and the higher valence edge in BP"}, "standard_errors": {}, "definitions": {"valence_offset_eV": "The film's valence edge less the substrate's.", "conduction_offset_eV": "The film's conduction edge less the substrate's.", "work_of_separation_J_per_m2": "The energy to part the interface into two relaxed slabs, with the film still strained.", "shortest_distance_across_A": "The shortest distance between an atom of the substrate and one of the film.", "interface_dipole_eV": "How far joining raises the film's levels against the substrate's, from where a common vacuum level puts them."}, "search": ["the learned potential PET-MAD, with D3's dispersion, relaxed 32 placings, and has a work of separation of 1.87 J/m² for this one", "BP ends, before relaxing and in one cell of its face, in BP, BP at 1.6 Å", "CaSnO₃ ends, before relaxing and in one cell of its face, in O, SnO₂ at 0.8 Å, Ca at 1.1 Å, CaSn at 1.5 Å"], "other_endings": [], "bonding": "shortest distance across 1.47 Å (O–B, the film's atom first); contacts within 1.17 times their covalent radii and 0.7 Å of both atoms' shortest: O–B 4.6 per nm² at 1.47–1.52 Å, Sn–P 2.3 per nm² at 2.53 Å, Ca–P 4.6 per nm² at 2.80–2.84 Å", "structure": {"cell_A": [[3.201, 4.527, 0.0], [-6.402, 4.527, 0.0], [0.0, 0.0, 56.0]], "symbols": "B P B P B P B P B P B P B P B P B P B P B P B P B P B P B P B P B P B P B P B P B P B P B P B P B P B P B P B P B P B P B P B P B P B P B P B P B P B P B P B P B P B P O O O Sn Ca Ca Sn O O O O O O Sn Ca Ca Sn O O O O O O Sn Ca Ca Sn O O O O O O Sn Ca Ca Sn O O O O O O Sn Ca Ca Sn O O O O O O Sn Ca Ca Sn O O O O O O Sn Ca Ca Sn O O O", "substrate_atoms": 84, "positions_from_the_learned_potential_A": [[-1.6, 6.56, 7.07], [-3.2, 5.61, 6.59], [-3.2, 4.53, 8.31], [-4.8, 3.43, 8.34], [-1.6, 6.79, 9.95], [-3.2, 5.66, 9.93], [-3.2, 4.53, 11.54], [-1.6, 7.92, 11.54], [-1.6, 6.79, 13.14], [-3.2, 5.66, 13.14], [-3.2, 4.53, 14.74], [-4.8, 3.4, 14.74], [-1.6, 6.79, 16.34], [-3.2, 5.66, 16.34], [-3.2, 4.53, 17.94], [-4.8, 3.4, 17.94], [-1.6, 6.79, 19.54], [-3.2, 5.66, 19.54], [-3.2, 4.53, 21.14], [-4.8, 3.4, 21.14], [-1.6, 6.79, 22.74], [-3.2, 5.65, 22.76], [-3.21, 4.52, 24.38], [-1.61, 7.91, 24.34], [-1.63, 6.79, 25.94], [-3.21, 5.66, 26.0], [-3.27, 4.52, 27.66], [-1.62, 7.85, 27.55], [-4.8, 6.56, 7.07], [0.0, 1.09, 6.59], [0.0, 0.0, 8.31], [1.6, 3.43, 8.34], [-4.8, 6.79, 9.95], [0.0, 1.13, 9.93], [0.0, 0.0, 11.54], [1.6, 3.4, 11.54], [1.6, 2.26, 13.14], [-0.0, 1.13, 13.14], [0.0, 0.0, 14.74], [1.6, 3.4, 14.74], [1.6, 2.26, 16.34], [-0.0, 1.13, 16.34], [0.0, 0.0, 17.94], [1.6, 3.4, 17.94], [1.6, 2.26, 19.54], [-0.0, 1.13, 19.54], [0.0, 0.0, 21.14], [1.6, 3.4, 21.14], [-4.8, 6.79, 22.73], [-0.0, 1.13, 22.74], [-6.4, 4.53, 24.34], [1.6, 3.4, 24.32], [-4.79, 6.79, 25.9], [0.01, 1.14, 25.93], [-6.36, 4.57, 27.57], [1.63, 3.43, 27.46], [-1.6, 2.03, 7.07], [0.0, 5.61, 6.59], [0.0, 4.53, 8.31], [-1.6, 3.43, 8.34], [-1.6, 2.26, 9.95], [0.0, 5.66, 9.93], [-0.0, 4.53, 11.54], [-1.6, 3.4, 11.54], [-1.6, 2.26, 13.14], [-0.0, 5.66, 13.14], [-0.0, 4.53, 14.74], [-1.6, 3.4, 14.74], [-1.6, 2.26, 16.34], [-0.0, 5.66, 16.34], [-0.0, 4.53, 17.94], [-1.6, 3.4, 17.94], [-1.6, 2.26, 19.54], [-0.0, 5.66, 19.54], [-0.0, 4.53, 21.14], [-1.6, 3.4, 21.14], [-1.6, 2.27, 22.74], [-0.0, 5.67, 22.73], [-0.0, 4.53, 24.32], [-1.6, 3.4, 24.34], [-1.59, 2.26, 25.93], [-0.01, 5.7, 25.93], [-0.04, 4.31, 27.22], [-1.63, 3.39, 27.54], [-4.1, 5.14, 49.41], [-0.59, 1.08, 48.84], [-1.54, 6.87, 48.77], [-5.62, 4.21, 48.45], [-2.58, 1.99, 48.3], [0.48, 2.96, 48.07], [-2.89, 5.62, 47.89], [-3.79, 7.49, 47.52], [-1.65, 3.97, 47.67], [-4.56, 4.82, 46.79], [0.63, 5.12, 46.52], [-2.19, 5.95, 45.89], [-0.15, 2.44, 45.83], [-1.05, 4.32, 45.58], [-4.37, 6.67, 45.3], [-4.61, 3.39, 45.06], [-1.52, 1.23, 44.87], [-2.42, 3.1, 44.63], [2.83, 4.12, 44.52], [-0.02, 4.96, 43.9], [-4.43, 5.31, 43.49], [-0.88, 1.62, 42.86], [-2.02, 7.17, 42.79], [-6.14, 4.51, 42.53], [-3.05, 2.34, 42.32], [-0.07, 3.6, 42.06], [-3.39, 5.96, 41.85], [2.1, 3.3, 41.59], [-2.25, 4.32, 41.52], [-5.1, 5.16, 40.88], [0.1, 5.5, 40.48], [-2.75, 6.34, 39.84], [-0.69, 2.83, 39.77], [-1.61, 4.7, 39.51], [1.48, 2.53, 39.3], [-5.15, 3.8, 39.04], [-2.06, 1.63, 38.83], [-2.98, 3.49, 38.57], [2.28, 4.51, 38.5], [-0.57, 5.35, 37.87], [-4.98, 5.7, 37.46], [-1.43, 2.01, 36.82], [-2.56, 7.55, 36.75], [-0.28, 0.37, 36.49], [-3.6, 2.72, 36.28], [-0.62, 3.99, 36.02], [-3.94, 6.35, 35.81], [1.55, 3.69, 35.55], [-2.79, 4.7, 35.48], [-5.64, 5.54, 34.85], [-0.45, 5.89, 34.44], [-3.33, 6.68, 33.79], [-1.19, 3.23, 33.67], [-2.15, 5.07, 33.5], [0.94, 2.81, 33.02], [-5.64, 4.1, 33.15], [-2.59, 1.98, 32.82], [-3.46, 3.87, 32.46], [1.84, 4.89, 32.66], [-1.15, 5.79, 31.86], [-5.46, 5.65, 31.26], [-2.02, 2.21, 30.79], [-3.28, 7.62, 30.75], [2.27, 5.0, 30.62], [-4.32, 3.15, 30.35], [-1.39, 4.27, 30.22], [-4.69, 6.61, 29.61], [0.68, 3.78, 30.32], [-3.31, 5.1, 29.05], [0.02, 0.86, 28.8]], "relaxed_positions_A": [[-1.6, 6.56, 7.07], [-3.2, 5.61, 6.59], [-3.2, 4.53, 8.31], [-4.8, 3.43, 8.34], [-1.6, 6.79, 9.95], [-3.2, 5.66, 9.93], [-3.2, 4.53, 11.54], [-1.6, 7.92, 11.54], [-1.6, 6.79, 13.14], [-3.2, 5.66, 13.14], [-3.2, 4.53, 14.74], [-4.8, 3.4, 14.74], [-1.6, 6.79, 16.34], [-3.2, 5.66, 16.34], [-3.2, 4.53, 17.94], [-4.8, 3.4, 17.94], [-1.6, 6.79, 19.54], [-3.2, 5.66, 19.54], [-3.2, 4.53, 21.14], [-4.8, 3.4, 21.14], [-1.6, 6.79, 22.74], [-3.2, 5.65, 22.76], [-3.21, 4.51, 24.38], [-1.6, 7.91, 24.35], [-1.62, 6.78, 25.94], [-3.2, 5.64, 26.01], [-3.26, 4.52, 27.67], [-1.61, 7.82, 27.57], [-4.8, 6.56, 7.07], [0.0, 1.09, 6.59], [0.0, 0.0, 8.31], [1.6, 3.43, 8.34], [-4.8, 6.79, 9.95], [0.0, 1.13, 9.93], [0.0, 0.0, 11.54], [1.6, 3.4, 11.54], [1.6, 2.26, 13.14], [0.0, 1.13, 13.14], [0.0, 0.0, 14.74], [1.6, 3.4, 14.74], [1.6, 2.26, 16.34], [0.0, 1.13, 16.34], [0.0, 0.0, 17.94], [1.6, 3.4, 17.94], [1.6, 2.26, 19.54], [0.0, 1.13, 19.54], [0.0, 0.0, 21.14], [1.6, 3.4, 21.14], [-4.8, 6.79, 22.73], [0.0, 1.13, 22.75], [-6.39, 4.53, 24.35], [1.61, 3.4, 24.32], [-4.78, 6.78, 25.89], [0.02, 1.13, 25.95], [-6.35, 4.57, 27.6], [1.64, 3.42, 27.46], [-1.6, 2.03, 7.07], [0.0, 5.61, 6.59], [0.0, 4.53, 8.31], [-1.6, 3.43, 8.34], [-1.6, 2.26, 9.95], [0.0, 5.66, 9.93], [0.0, 4.53, 11.54], [-1.6, 3.4, 11.54], [-1.6, 2.26, 13.14], [0.0, 5.66, 13.14], [0.0, 4.53, 14.74], [-1.6, 3.4, 14.74], [-1.6, 2.26, 16.34], [0.0, 5.66, 16.34], [0.0, 4.53, 17.94], [-1.6, 3.4, 17.94], [-1.6, 2.26, 19.54], [0.0, 5.66, 19.54], [0.0, 4.53, 21.14], [-1.6, 3.4, 21.14], [-1.6, 2.26, 22.74], [-0.0, 5.66, 22.74], [0.0, 4.51, 24.32], [-1.6, 3.39, 24.35], [-1.58, 2.25, 25.94], [-0.01, 5.69, 25.94], [-0.04, 4.29, 27.22], [-1.64, 3.35, 27.6], [-4.1, 5.17, 49.43], [-0.6, 1.11, 48.86], [-1.55, 6.9, 48.79], [-5.62, 4.23, 48.47], [-2.59, 2.02, 48.31], [0.47, 2.98, 48.09], [-2.89, 5.65, 47.91], [-3.79, 7.52, 47.54], [-1.66, 3.99, 47.69], [-4.57, 4.84, 46.81], [0.62, 5.15, 46.54], [-2.2, 5.98, 45.91], [-0.15, 2.47, 45.85], [-1.06, 4.34, 45.6], [-4.37, 6.7, 45.32], [-4.61, 3.42, 45.08], [-1.52, 1.26, 44.89], [-2.43, 3.13, 44.65], [2.82, 4.15, 44.54], [-0.03, 4.99, 43.92], [-4.44, 5.33, 43.51], [-0.89, 1.65, 42.88], [-2.02, 7.19, 42.81], [-6.14, 4.53, 42.55], [-3.06, 2.36, 42.34], [-0.08, 3.63, 42.08], [-3.4, 5.99, 41.87], [2.09, 3.33, 41.61], [-2.25, 4.34, 41.54], [-5.1, 5.18, 40.9], [0.09, 5.53, 40.49], [-2.76, 6.37, 39.86], [-0.7, 2.86, 39.79], [-1.62, 4.73, 39.53], [1.47, 2.55, 39.32], [-5.16, 3.82, 39.06], [-2.07, 1.65, 38.85], [-2.99, 3.52, 38.59], [2.28, 4.53, 38.52], [-0.57, 5.38, 37.89], [-4.99, 5.72, 37.48], [-1.43, 2.04, 36.84], [-2.57, 7.58, 36.77], [-0.29, 0.39, 36.51], [-3.6, 2.75, 36.3], [-0.63, 4.01, 36.04], [-3.94, 6.37, 35.83], [1.54, 3.71, 35.57], [-2.8, 4.73, 35.5], [-5.65, 5.57, 34.87], [-0.46, 5.91, 34.46], [-3.34, 6.71, 33.83], [-1.2, 3.26, 33.71], [-2.15, 5.1, 33.52], [0.94, 2.84, 33.03], [-5.66, 4.12, 33.14], [-2.59, 2.01, 32.84], [-3.48, 3.9, 32.5], [1.82, 4.92, 32.68], [-1.16, 5.82, 31.89], [-5.47, 5.69, 31.29], [-2.01, 2.25, 30.84], [-3.29, 7.65, 30.8], [2.26, 5.04, 30.62], [-4.33, 3.2, 30.37], [-1.4, 4.32, 30.22], [-4.68, 6.63, 29.63], [0.68, 3.83, 30.28], [-3.33, 5.1, 29.08], [0.04, 0.85, 28.83]], "largest_force_eV_per_A": 0.044}, "run_times": ["structure search with the learned potential PET-MAD and D3 (154 atoms): 542 s on 16 vCPUs (AMD EPYC).", "r²SCAN+rVV10 potentials and edges of a bulk crystal in our DFT code, 2 runs (2 to 10 atoms): 6 s each on 16 vCPUs (AMD EPYC, Intel Xeon).", "HSE06 band edges of a bulk crystal in our DFT code, 2 runs (2 to 10 atoms): 7 to 25 s each on 16 vCPUs (Intel Xeon).", "r²SCAN+rVV10 relaxation of a slab in our DFT code, 3 runs (70 to 154 atoms): 47 to 293 s each on 16 vCPUs (AMD EPYC).", "r²SCAN+rVV10 single point of a slab in our DFT code, 3 runs (70 to 154 atoms): 29 to 792 s each on 16 vCPUs (AMD EPYC, Intel Xeon)."]}